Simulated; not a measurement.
{"formula": "BiMgO(PO4)", "space_group": "P2_1/c", "property": "infrared spectrum", "method": {"name": "r²SCAN, from the harmonic vibrations at Γ and the Born charges", "program": "dft", "known_error": "In our tests of r²SCAN on 200 measured infrared and Raman lines of 41 crystals, half of the frequencies were within 1.6% and nine in ten within 7%, soft ones worst, but no intensity was compared with a measurement."}, "notes": ["By symmetry, the optical modes are 24Ag + 24Bg, seen in Raman spectra alone; and 23Au + 22Bu, seen in infrared spectra alone.", "Only a few kinds of bond are examined in naming a mode's motion, so it may also stretch others.", "The lines are at their harmonic, transverse frequencies. Stability away from Γ wasn't calculated. Intensities are areas, averaged over directions and for a mole of the formula as it's written. A relative one has the largest as 100, and is null where symmetry forbids the line. Brackets give the direction of the field that is absorbed. Only the main shares of the kinetic energy are given.", "The values leave out spin–orbit coupling.", "The remaining notes are on the crystal's structure and ground state.", "With spin–orbit coupling a gap in r²SCAN is usually too narrow, so it needn't be nearer the real one than the gap without."], "caution": "Some of these results are doubtful; see the notes after them.", "structure": {"cell": {"a": 5.245, "b": 11.228, "c": 7.515, "beta": 113.67}, "sites": [["Bi", "4e", 0.0754, 0.0977, 0.1897], ["Mg", "4e", 0.4426, 0.084, 0.8141], ["P", "4e", 0.199, 0.6515, 0.9781], ["O", "4e", 0.1185, 0.1711, 0.6142], ["O", "4e", 0.2389, 0.025, 0.9846], ["O", "4e", 0.28, 0.5793, 0.1669], ["O", "4e", 0.2958, 0.5827, 0.838], ["O", "4e", 0.3304, 0.7233, 0.5178]], "relaxed_in": "r²SCAN", "starting_structure": "a guess, made by putting other elements into another crystal's structure, and relaxing or resizing it with learned potentials"}, "values": {"infrared_active_lines": 45, "strongest_line_cm-1": 1033, "its_intensity_km_per_mol": 746, "total_intensity_km_per_mol": 6254, "highest_polar_longitudinal_frequency_cm-1": 1130, "lines": [{"frequency_cm-1": 50, "symmetry": "Au (∥ b)", "relative_intensity": 0, "raman_active": false, "kinetic_energy": "Bi 77%"}, {"frequency_cm-1": 67, "symmetry": "Au (∥ b)", "relative_intensity": 1, "raman_active": false, "kinetic_energy": "Bi 80%"}, {"frequency_cm-1": 75, "symmetry": "Ag", "relative_intensity": null, "raman_active": true, "kinetic_energy": "Bi 96%"}, {"frequency_cm-1": 77, "symmetry": "Bg", "relative_intensity": null, "raman_active": true, "kinetic_energy": "Bi 82%"}, {"frequency_cm-1": 87, "symmetry": "Ag", "relative_intensity": null, "raman_active": true, "kinetic_energy": "Bi 99%"}, {"frequency_cm-1": 88, "symmetry": "Bg", "relative_intensity": null, "raman_active": true, "kinetic_energy": "Bi 87%"}, {"frequency_cm-1": 103, "symmetry": "Bu (⊥ b)", "relative_intensity": 0, "raman_active": false, "kinetic_energy": "Bi 89%"}, {"frequency_cm-1": 104, "symmetry": "Bg", "relative_intensity": null, "raman_active": true, "kinetic_energy": "O 83%", "motion": "turns PO₄ groups"}, {"frequency_cm-1": 114, "symmetry": "Au (∥ b)", "relative_intensity": 4, "raman_active": false, "kinetic_energy": "O 65%, Bi 18%"}, {"frequency_cm-1": 132, "symmetry": "Bu (⊥ b)", "relative_intensity": 19, "raman_active": false, "kinetic_energy": "Bi 44%, O 35%"}, {"frequency_cm-1": 137, "symmetry": "Au (∥ b)", "relative_intensity": 2, "raman_active": false, "kinetic_energy": "O 68%, Bi 15%"}, {"frequency_cm-1": 137, "symmetry": "Ag", "relative_intensity": null, "raman_active": true, "kinetic_energy": "O 45%, Bi 42%"}, {"frequency_cm-1": 137, "symmetry": "Au (∥ b)", "relative_intensity": 33, "raman_active": false, "kinetic_energy": "O 53%, Bi 24%"}, {"frequency_cm-1": 140, "symmetry": "Bu (⊥ b)", "relative_intensity": 20, "raman_active": false, "kinetic_energy": "O 45%, Bi 30%, P 21%", "motion": "shifts PO₄ groups"}, {"frequency_cm-1": 140, "symmetry": "Ag", "relative_intensity": null, "raman_active": true, "kinetic_energy": "O 60%, P 16%, Bi 16%"}, {"frequency_cm-1": 141, "symmetry": "Bg", "relative_intensity": null, "raman_active": true, "kinetic_energy": "O 65%, Bi 19%"}, {"frequency_cm-1": 154, "symmetry": "Ag", "relative_intensity": null, "raman_active": true, "kinetic_energy": "O 72%, P 18%"}, {"frequency_cm-1": 156, "symmetry": "Bg", "relative_intensity": null, "raman_active": true, "kinetic_energy": "Bi 69%, O 21%"}, {"frequency_cm-1": 160, "symmetry": "Ag", "relative_intensity": null, "raman_active": true, "kinetic_energy": "O 64%, P 19%", "motion": "shifts PO₄ groups"}, {"frequency_cm-1": 164, "symmetry": "Bu (⊥ b)", "relative_intensity": 2, "raman_active": false, "kinetic_energy": "O 85%", "motion": "turns PO₄ groups"}, {"frequency_cm-1": 181, "symmetry": "Au (∥ b)", "relative_intensity": 1, "raman_active": false, "kinetic_energy": "O 80%", "motion": "turns PO₄ groups"}, {"frequency_cm-1": 182, "symmetry": "Ag", "relative_intensity": null, "raman_active": true, "kinetic_energy": "O 84%", "motion": "turns PO₄ groups"}, {"frequency_cm-1": 199, "symmetry": "Au (∥ b)", "relative_intensity": 0, "raman_active": false, "kinetic_energy": "O 81%"}, {"frequency_cm-1": 199, "symmetry": "Bg", "relative_intensity": null, "raman_active": true, "kinetic_energy": "O 63%, P 16%"}, {"frequency_cm-1": 203, "symmetry": "Bu (⊥ b)", "relative_intensity": 3, "raman_active": false, "kinetic_energy": "O 89%", "motion": "turns PO₄ groups"}, {"frequency_cm-1": 220, "symmetry": "Ag", "relative_intensity": null, "raman_active": true, "kinetic_energy": "O 59%, P 16%"}, {"frequency_cm-1": 221, "symmetry": "Bg", "relative_intensity": null, "raman_active": true, "kinetic_energy": "O 90%", "motion": "turns PO₄ groups"}, {"frequency_cm-1": 224, "symmetry": "Bu (⊥ b)", "relative_intensity": 0, "raman_active": false, "kinetic_energy": "O 88%", "motion": "turns PO₄ groups"}, {"frequency_cm-1": 225, "symmetry": "Bg", "relative_intensity": null, "raman_active": true, "kinetic_energy": "O 72%, P 24%", "motion": "shifts PO₄ groups"}, {"frequency_cm-1": 238, "symmetry": "Au (∥ b)", "relative_intensity": 4, "raman_active": false, "kinetic_energy": "O 86%", "motion": "turns PO₄ groups"}, {"frequency_cm-1": 239, "symmetry": "Bg", "relative_intensity": null, "raman_active": true, "kinetic_energy": "O 55%, P 22%, Mg 21%", "motion": "shifts PO₄ groups"}, {"frequency_cm-1": 256, "symmetry": "Bu (⊥ b)", "relative_intensity": 0, "raman_active": false, "kinetic_energy": "O 72%, Mg 21%"}, {"frequency_cm-1": 274, "symmetry": "Ag", "relative_intensity": null, "raman_active": true, "kinetic_energy": "O 78%, Mg 16%", "motion": "turns PO₄ groups"}, {"frequency_cm-1": 286, "symmetry": "Bu (⊥ b)", "relative_intensity": 4, "raman_active": false, "kinetic_energy": "Mg 49%, O 48%"}, {"frequency_cm-1": 289, "symmetry": "Ag", "relative_intensity": null, "raman_active": true, "kinetic_energy": "Mg 65%, O 30%", "motion": "stretches Mg–O"}, {"frequency_cm-1": 292, "symmetry": "Au (∥ b)", "relative_intensity": 6, "raman_active": false, "kinetic_energy": "Mg 69%, O 26%", "motion": "stretches Mg–O"}, {"frequency_cm-1": 293, "symmetry": "Bu (⊥ b)", "relative_intensity": 28, "raman_active": false, "kinetic_energy": "Mg 71%, O 25%", "motion": "stretches Mg–O"}, {"frequency_cm-1": 299, "symmetry": "Bg", "relative_intensity": null, "raman_active": true, "kinetic_energy": "Mg 80%", "motion": "stretches Mg–O"}, {"frequency_cm-1": 305, "symmetry": "Au (∥ b)", "relative_intensity": 26, "raman_active": false, "kinetic_energy": "Mg 59%, O 34%", "motion": "stretches Mg–O"}, {"frequency_cm-1": 311, "symmetry": "Ag", "relative_intensity": null, "raman_active": true, "kinetic_energy": "Mg 76%, O 23%", "motion": "stretches Mg–O"}, {"frequency_cm-1": 326, "symmetry": "Bg", "relative_intensity": null, "raman_active": true, "kinetic_energy": "Mg 74%, O 20%"}, {"frequency_cm-1": 340, "symmetry": "Au (∥ b)", "relative_intensity": 10, "raman_active": false, "kinetic_energy": "Mg 55%, O 38%"}, {"frequency_cm-1": 351, "symmetry": "Ag", "relative_intensity": null, "raman_active": true, "kinetic_energy": "O 82%, Mg 16%", "motion": "stretches Mg–O"}, {"frequency_cm-1": 352, "symmetry": "Bg", "relative_intensity": null, "raman_active": true, "kinetic_energy": "O 52%, Mg 45%", "motion": "stretches Mg–O"}, {"frequency_cm-1": 353, "symmetry": "Bg", "relative_intensity": null, "raman_active": true, "kinetic_energy": "O 68%, Mg 27%"}, {"frequency_cm-1": 354, "symmetry": "Bu (⊥ b)", "relative_intensity": 13, "raman_active": false, "kinetic_energy": "Mg 51%, O 44%"}, {"frequency_cm-1": 366, "symmetry": "Ag", "relative_intensity": null, "raman_active": true, "kinetic_energy": "Mg 55%, O 42%"}, {"frequency_cm-1": 373, "symmetry": "Au (∥ b)", "relative_intensity": 11, "raman_active": false, "kinetic_energy": "O 60%, Mg 39%", "motion": "stretches Mg–O"}, {"frequency_cm-1": 377, "symmetry": "Bu (⊥ b)", "relative_intensity": 47, "raman_active": false, "kinetic_energy": "O 82%, Mg 17%", "motion": "stretches Mg–O and Bi–O"}, {"frequency_cm-1": 395, "symmetry": "Bu (⊥ b)", "relative_intensity": 40, "raman_active": false, "kinetic_energy": "O 69%, Mg 26%", "motion": "stretches Mg–O"}, {"frequency_cm-1": 406, "symmetry": "Au (∥ b)", "relative_intensity": 2, "raman_active": false, "kinetic_energy": "O 87%", "motion": "bends PO₄ groups"}, {"frequency_cm-1": 413, "symmetry": "Ag", "relative_intensity": null, "raman_active": true, "kinetic_energy": "O 77%, Mg 21%", "motion": "bends PO₄ groups"}, {"frequency_cm-1": 426, "symmetry": "Bg", "relative_intensity": null, "raman_active": true, "kinetic_energy": "O 90%", "motion": "bends PO₄ groups"}, {"frequency_cm-1": 436, "symmetry": "Bu (⊥ b)", "relative_intensity": 0, "raman_active": false, "kinetic_energy": "O 97%", "motion": "bends PO₄ groups"}, {"frequency_cm-1": 442, "symmetry": "Ag", "relative_intensity": null, "raman_active": true, "kinetic_energy": "O 95%", "motion": "bends PO₄ groups"}, {"frequency_cm-1": 444, "symmetry": "Au (∥ b)", "relative_intensity": 10, "raman_active": false, "kinetic_energy": "O 98%", "motion": "bends PO₄ groups"}, {"frequency_cm-1": 459, "symmetry": "Bg", "relative_intensity": null, "raman_active": true, "kinetic_energy": "O 82%", "motion": "bends PO₄ groups"}, {"frequency_cm-1": 461, "symmetry": "Au (∥ b)", "relative_intensity": 7, "raman_active": false, "kinetic_energy": "O 92%", "motion": "stretches Mg–O and Bi–O"}, {"frequency_cm-1": 471, "symmetry": "Bg", "relative_intensity": null, "raman_active": true, "kinetic_energy": "O 98%", "motion": "stretches Bi–O"}, {"frequency_cm-1": 472, "symmetry": "Bu (⊥ b)", "relative_intensity": 43, "raman_active": false, "kinetic_energy": "O 88%", "motion": "stretches Mg–O"}, {"frequency_cm-1": 475, "symmetry": "Ag", "relative_intensity": null, "raman_active": true, "kinetic_energy": "O 98%", "motion": "stretches Bi–O"}, {"frequency_cm-1": 520, "symmetry": "Au (∥ b)", "relative_intensity": 17, "raman_active": false, "kinetic_energy": "O 81%, P 17%", "motion": "stretches Bi–O"}, {"frequency_cm-1": 527, "symmetry": "Bu (⊥ b)", "relative_intensity": 44, "raman_active": false, "kinetic_energy": "O 79%, P 18%", "motion": "stretches Bi–O"}, {"frequency_cm-1": 539, "symmetry": "Ag", "relative_intensity": null, "raman_active": true, "kinetic_energy": "O 73%, P 27%", "motion": "bends PO₄ groups"}, {"frequency_cm-1": 542, "symmetry": "Bu (⊥ b)", "relative_intensity": 5, "raman_active": false, "kinetic_energy": "O 70%, P 28%", "motion": "bends PO₄ groups"}, {"frequency_cm-1": 552, "symmetry": "Bg", "relative_intensity": null, "raman_active": true, "kinetic_energy": "O 75%, P 23%", "motion": "bends PO₄ groups"}, {"frequency_cm-1": 559, "symmetry": "Au (∥ b)", "relative_intensity": 21, "raman_active": false, "kinetic_energy": "O 74%, P 25%", "motion": "bends PO₄ groups"}, {"frequency_cm-1": 570, "symmetry": "Bg", "relative_intensity": null, "raman_active": true, "kinetic_energy": "O 81%, P 19%", "motion": "bends PO₄ groups"}, {"frequency_cm-1": 571, "symmetry": "Ag", "relative_intensity": null, "raman_active": true, "kinetic_energy": "O 74%, P 23%", "motion": "bends PO₄ groups"}, {"frequency_cm-1": 572, "symmetry": "Bu (⊥ b)", "relative_intensity": 15, "raman_active": false, "kinetic_energy": "O 69%, P 26%", "motion": "bends PO₄ groups"}, {"frequency_cm-1": 578, "symmetry": "Au (∥ b)", "relative_intensity": 0, "raman_active": false, "kinetic_energy": "O 83%", "motion": "bends PO₄ groups"}, {"frequency_cm-1": 587, "symmetry": "Au (∥ b)", "relative_intensity": 14, "raman_active": false, "kinetic_energy": "O 66%, P 30%", "motion": "bends PO₄ groups"}, {"frequency_cm-1": 591, "symmetry": "Ag", "relative_intensity": null, "raman_active": true, "kinetic_energy": "O 77%, P 20%", "motion": "bends PO₄ groups"}, {"frequency_cm-1": 605, "symmetry": "Bg", "relative_intensity": null, "raman_active": true, "kinetic_energy": "O 87%", "motion": "stretches Bi–O and Mg–O"}, {"frequency_cm-1": 607, "symmetry": "Ag", "relative_intensity": null, "raman_active": true, "kinetic_energy": "O 88%", "motion": "stretches Bi–O and Mg–O"}, {"frequency_cm-1": 616, "symmetry": "Bg", "relative_intensity": null, "raman_active": true, "kinetic_energy": "O 83%", "motion": "bends PO₄ groups"}, {"frequency_cm-1": 616, "symmetry": "Bu (⊥ b)", "relative_intensity": 8, "raman_active": false, "kinetic_energy": "O 82%", "motion": "bends PO₄ groups"}, {"frequency_cm-1": 965, "symmetry": "Au (∥ b)", "relative_intensity": 6, "raman_active": false, "kinetic_energy": "O 98%", "motion": "stretches P–O symmetrically"}, {"frequency_cm-1": 970, "symmetry": "Bg", "relative_intensity": null, "raman_active": true, "kinetic_energy": "O 98%", "motion": "stretches P–O symmetrically"}, {"frequency_cm-1": 970, "symmetry": "Ag", "relative_intensity": null, "raman_active": true, "kinetic_energy": "O 95%", "motion": "stretches P–O"}, {"frequency_cm-1": 974, "symmetry": "Bu (⊥ b)", "relative_intensity": 0, "raman_active": false, "kinetic_energy": "O 99%", "motion": "stretches P–O symmetrically"}, {"frequency_cm-1": 1002, "symmetry": "Ag", "relative_intensity": null, "raman_active": true, "kinetic_energy": "O 64%, P 36%", "motion": "stretches P–O antisymmetrically"}, {"frequency_cm-1": 1011, "symmetry": "Bg", "relative_intensity": null, "raman_active": true, "kinetic_energy": "O 60%, P 40%", "motion": "stretches P–O antisymmetrically"}, {"frequency_cm-1": 1011, "symmetry": "Au (∥ b)", "relative_intensity": 38, "raman_active": false, "kinetic_energy": "O 61%, P 39%", "motion": "stretches P–O antisymmetrically"}, {"frequency_cm-1": 1019, "symmetry": "Bu (⊥ b)", "relative_intensity": 57, "raman_active": false, "kinetic_energy": "O 60%, P 40%", "motion": "stretches P–O antisymmetrically"}, {"frequency_cm-1": 1022, "symmetry": "Ag", "relative_intensity": null, "raman_active": true, "kinetic_energy": "O 59%, P 41%", "motion": "stretches P–O antisymmetrically"}, {"frequency_cm-1": 1033, "symmetry": "Bu (⊥ b)", "relative_intensity": 100, "raman_active": false, "kinetic_energy": "O 60%, P 40%", "motion": "stretches P–O antisymmetrically"}, {"frequency_cm-1": 1034, "symmetry": "Bg", "relative_intensity": null, "raman_active": true, "kinetic_energy": "O 60%, P 40%", "motion": "stretches P–O antisymmetrically"}, {"frequency_cm-1": 1043, "symmetry": "Ag", "relative_intensity": null, "raman_active": true, "kinetic_energy": "O 58%, P 42%", "motion": "stretches P–O antisymmetrically"}, {"frequency_cm-1": 1044, "symmetry": "Au (∥ b)", "relative_intensity": 99, "raman_active": false, "kinetic_energy": "O 61%, P 39%", "motion": "stretches P–O antisymmetrically"}, {"frequency_cm-1": 1058, "symmetry": "Bu (⊥ b)", "relative_intensity": 55, "raman_active": false, "kinetic_energy": "O 59%, P 41%", "motion": "stretches P–O antisymmetrically"}, {"frequency_cm-1": 1069, "symmetry": "Au (∥ b)", "relative_intensity": 19, "raman_active": false, "kinetic_energy": "O 58%, P 42%", "motion": "stretches P–O antisymmetrically"}, {"frequency_cm-1": 1122, "symmetry": "Bg", "relative_intensity": null, "raman_active": true, "kinetic_energy": "O 58%, P 42%", "motion": "stretches P–O antisymmetrically"}]}, "ground_state": {"method": "r²SCAN", "program": "dft", "energy_above_hull_meV_per_atom": 0, "magnetic_order": "none"}, "notes_on_the_results": {"notes": ["The second strongest line, at 1044 cm⁻¹, is 99% as strong as the strongest, so a small error could make them change places.", "The Born charges, as means over directions and each element's atoms, are 3.98 for Bi, 2.27 for Mg, 3.60 for P and −1.97 for O. A line's dipole needn't follow from the mean Born charges, since their principal values run from 3.16 to 4.80 for Bi, from 2.37 to 4.33 for P and from −3.43 to −1.07 for O.", "The remaining notes are on the crystal's structure and ground state.", "Without spin–orbit coupling, a wide gap in r²SCAN of an oxide of Bi is typically within about 10% of the measured edge of absorption."]}, "run_times": {"this_property": ["r²SCAN DFPT Γ-point phonons, permittivity and Born charges with their ground state (32 atoms, 24 k-points, further k-points of its own for the field's response): 61 s on 16 vCPUs (AMD EPYC)."]}}